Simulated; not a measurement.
{"series": "Diffusion of Cr along interfaces of Mo (bcc)", "what_changes": "the liner or cap", "about": "These values are gathered from the members' own records, and the series may have further members that aren't given here. A pair of members is compared in the methods that have both. The methods disagree on it if two put it in opposite orders, each by more than any stated margin, and it's otherwise too close to tell if one is within that margin. Signs are counted likewise. A percentage is null where the mean size is within the margin. Agreement between methods doesn't show that they're right.", "quantities": [{"quantity": "activation energy in the easiest direction, in eV", "methods_and_checks": ["r²SCAN forms and saddles in the DFT code, from a learned potential's search, with the other methods as single points on those structures, scaled to their own lattices. They're at 0 K, with one defect in a small periodic cell. Each activation energy counts from the lowest state in its own cell, so an interface that binds the mover can have a higher one than the crystal and still carry more. H, B, C, N and O were made to travel only as interstitials. Guests weren't tried inside the liner or cap. This sort missed its lab check, of activation energies along wires' interfaces. Differences between liners or caps were off by 0.39 eV, or 128% of their measured size. Real liners and caps are often amorphous, and ours are crystals."], "members": [{"member": "coincidence interface of Mo(001) with TiN(001)", "note": "For Cr as an interstitial, or on a site beside an interstitial Mo atom, at the interface: at its highest point in either direction the two sides have sheared by 0.5 Å, which one defect couldn't do to a wide interface, so that barrier may depend on the cell's width.", "r²SCAN": 2.78, "PBEsol": 3.08, "RPBE": 2.71}, {"member": "coincidence interface of Mo(110) with Ti-terminated TiN(111)", "r²SCAN": 4.22, "PBEsol": 4.11, "RPBE": 3.83}], "agreement": {"margin": 0.05, "PBEsol against r²SCAN": {"on_each_member's_sign": {"agree": 2, "disagree": 0}, "on_each_pair's_order": {"agree": 1, "disagree": 0}, "mean_difference": 0.095, "mean_absolute_difference_as_percent_of_the_mean_size": 5.9, "mean_absolute_difference_in_changes_between_members_as_percent_of_their_mean_size": 28.5}, "RPBE against r²SCAN": {"on_each_member's_sign": {"agree": 2, "disagree": 0}, "on_each_pair's_order": {"agree": 1, "disagree": 0}, "mean_difference": -0.23, "mean_absolute_difference_as_percent_of_the_mean_size": 6.6, "mean_absolute_difference_in_changes_between_members_as_percent_of_their_mean_size": 22.2}}}, {"quantity": "segregation energy of the lowest state, in eV (negative where it's bound)", "methods_and_checks": ["r²SCAN forms and saddles in the DFT code, from a learned potential's search, with the other methods as single points on those structures, scaled to their own lattices. They're at 0 K, with one defect in a small periodic cell. Each activation energy counts from the lowest state in its own cell, so an interface that binds the mover can have a higher one than the crystal and still carry more. H, B, C, N and O were made to travel only as interstitials. Guests weren't tried inside the liner or cap. This sort missed its lab check, of activation energies along wires' interfaces. Differences between liners or caps were off by 0.39 eV, or 128% of their measured size. Real liners and caps are often amorphous, and ours are crystals."], "members": [{"member": "coincidence interface of Mo(001) with TiN(001)", "note": "For Cr as an interstitial, or on a site beside an interstitial Mo atom, at the interface: at its highest point in either direction the two sides have sheared by 0.5 Å, which one defect couldn't do to a wide interface, so that barrier may depend on the cell's width.", "r²SCAN": -0.91, "PBEsol": -0.81, "RPBE": -0.78}, {"member": "coincidence interface of Mo(110) with Ti-terminated TiN(111)", "r²SCAN": -0.06, "PBEsol": 0.03, "RPBE": 0.01}], "agreement": {"margin": 0.05, "PBEsol against r²SCAN": {"on_each_member's_sign": {"agree": 1, "disagree": 0, "too_close_to_tell": 1}, "on_each_pair's_order": {"agree": 1, "disagree": 0}, "mean_difference": 0.095, "mean_absolute_difference_as_percent_of_the_mean_size": 19.6, "mean_absolute_difference_in_changes_between_members_as_percent_of_their_mean_size": 1.2}, "RPBE against r²SCAN": {"on_each_member's_sign": {"agree": 1, "disagree": 0, "too_close_to_tell": 1}, "on_each_pair's_order": {"agree": 1, "disagree": 0}, "mean_difference": 0.1, "mean_absolute_difference_as_percent_of_the_mean_size": 20.6, "mean_absolute_difference_in_changes_between_members_as_percent_of_their_mean_size": 7.1}}}, {"quantity": "activation energy in the easiest direction less the perfect crystal's, in eV", "methods_and_checks": ["r²SCAN forms and saddles in the DFT code, from a learned potential's search, with the other methods as single points on those structures, scaled to their own lattices. They're at 0 K, with one defect in a small periodic cell. Each activation energy counts from the lowest state in its own cell, so an interface that binds the mover can have a higher one than the crystal and still carry more. H, B, C, N and O were made to travel only as interstitials. Guests weren't tried inside the liner or cap. This sort missed its lab check, of activation energies along wires' interfaces. Differences between liners or caps were off by 0.39 eV, or 128% of their measured size. Real liners and caps are often amorphous, and ours are crystals."], "members": [{"member": "coincidence interface of Mo(001) with TiN(001)", "note": "For Cr as an interstitial, or on a site beside an interstitial Mo atom, at the interface: at its highest point in either direction the two sides have sheared by 0.5 Å, which one defect couldn't do to a wide interface, so that barrier may depend on the cell's width.", "r²SCAN": -1.53, "PBEsol": -1.05, "RPBE": -1.15}, {"member": "coincidence interface of Mo(110) with Ti-terminated TiN(111)", "r²SCAN": -0.09, "PBEsol": -0.02, "RPBE": -0.04}], "agreement": {"margin": 0.05, "PBEsol against r²SCAN": {"on_each_member's_sign": {"agree": 1, "disagree": 0, "too_close_to_tell": 1}, "on_each_pair's_order": {"agree": 1, "disagree": 0}, "mean_difference": 0.275, "mean_absolute_difference_as_percent_of_the_mean_size": 34.0, "mean_absolute_difference_in_changes_between_members_as_percent_of_their_mean_size": 28.5}, "RPBE against r²SCAN": {"on_each_member's_sign": {"agree": 1, "disagree": 0, "too_close_to_tell": 1}, "on_each_pair's_order": {"agree": 1, "disagree": 0}, "mean_difference": 0.215, "mean_absolute_difference_as_percent_of_the_mean_size": 26.5, "mean_absolute_difference_in_changes_between_members_as_percent_of_their_mean_size": 22.9}}}, {"quantity": "activation energy of that mover's dilute flux in the easiest direction less the perfect crystal's, in eV (with the segregation energy counted)", "methods_and_checks": ["r²SCAN forms and saddles in the DFT code, from a learned potential's search, with the other methods as single points on those structures, scaled to their own lattices. They're at 0 K, with one defect in a small periodic cell. Each activation energy counts from the lowest state in its own cell, so an interface that binds the mover can have a higher one than the crystal and still carry more. H, B, C, N and O were made to travel only as interstitials. Guests weren't tried inside the liner or cap. This sort missed its lab check, of activation energies along wires' interfaces. Differences between liners or caps were off by 0.39 eV, or 128% of their measured size. Real liners and caps are often amorphous, and ours are crystals."], "members": [{"member": "coincidence interface of Mo(001) with TiN(001)", "note": "For Cr as an interstitial, or on a site beside an interstitial Mo atom, at the interface: at its highest point in either direction the two sides have sheared by 0.5 Å, which one defect couldn't do to a wide interface, so that barrier may depend on the cell's width.", "r²SCAN": -2.44, "PBEsol": -1.85, "RPBE": -1.93}, {"member": "coincidence interface of Mo(110) with Ti-terminated TiN(111)", "r²SCAN": -0.15, "PBEsol": 0.01, "RPBE": -0.02}], "agreement": {"margin": 0.05, "PBEsol against r²SCAN": {"on_each_member's_sign": {"agree": 1, "disagree": 0, "too_close_to_tell": 1}, "on_each_pair's_order": {"agree": 1, "disagree": 0}, "mean_difference": 0.375, "mean_absolute_difference_as_percent_of_the_mean_size": 29.0, "mean_absolute_difference_in_changes_between_members_as_percent_of_their_mean_size": 18.8}, "RPBE against r²SCAN": {"on_each_member's_sign": {"agree": 1, "disagree": 0, "too_close_to_tell": 1}, "on_each_pair's_order": {"agree": 1, "disagree": 0}, "mean_difference": 0.32, "mean_absolute_difference_as_percent_of_the_mean_size": 24.7, "mean_absolute_difference_in_changes_between_members_as_percent_of_their_mean_size": 16.6}}}]}